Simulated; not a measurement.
{"reaction": "W((CH3)3CN)2(N(CH3)2)2 + N2H4 → W((CH3)3CNH)((CH3)3CN)(N(CH3)2)2(NH2NH)", "what": "Addition in the gas: the H–NH2NH bond of N2H4 adds across W=(CH3)3CN, with NH2NH going to W.", "abbreviations": {"(CH3)3CN": "tert-butylimido, bound by N"}, "about": "One reaction of two uncharged molecules in the gas. The first is a precursor for atomic layer or chemical vapour deposition, a fragment of one or the product of its earlier exchanges, and the other a co-reactant, etchant, by-product or radical that it may meet. Such reactions run where doses overlap, and are only analogues of those on a surface. The reaction was listed by rule, so the same pair may react faster in another way, and its molecules may never have been made. Each is taken as a monomer, though some, such as BH3 and many of Al's, dimerise. Formulas show which atoms are joined, and no multiple bonds.", "method": {"program": "PySCF 2.15.1, in Gaussian basis sets with density fitting. Elements beyond Kr have scalar-relativistic core potentials, and lighter ones no relativity.", "search": "The learned potential OrbMol-v2 searched each molecule's shapes, conformers and spins. It sought the path from random guesses with the bonds half made, and by drawing the free molecules together, and followed each saddle down on both sides. Isomers of one complex are taken to interconvert freely.", "structures": "The lowest few forms of each molecule and the lowest path's saddles were relaxed in ωB97X-D3(BJ), in def2-TZVP with def2-SVP on C and H. So were that path's intermediates, and the reactants' complex and the deepest one where the potential binds them by over 34 kJ/mol, in one whole spin. That functional also gave the harmonic vibrations (by finite differences), the dipoles, the Mayer bond orders and the Hirshfeld charges, whose free atoms are spherical, spin-restricted Hartree–Fock ones.", "energies": "Single points on those structures in def2-TZVPD, with no counterpoise correction. ωB97M-V is the main method, and each molecule has the spin that is lowest in it. Open shells are unrestricted, and so is a singlet saddle, pair's complex or molecule with a partly filled d shell, where ωB97X-D3(BJ) finds that lower. Those states were tested for stability only in that functional, from which the others start. The d⁰ molecules of Cr, Ru and Os were tested too, unless a doubt says otherwise, but are taken as open shells only where all four functionals prefer that by 8 kJ/mol or more, since exact exchange favours it. Other singlet molecules are restricted and untested. r²SCAN has no exact exchange, and usually puts barriers too low. Spin–orbit coupling is left out, but for the levels of free O, OH and halogen atoms, which are from separate first-order PBE0 runs in our DFT code.", "thermal_terms": "Ideal gases at 1 bar, of rigid rotors with unscaled harmonic vibrations, each in one conformer. The entropy of modes under about 100 cm⁻¹ is damped by Grimme's formula. All the methods share these terms.", "rates": "Transition-state theory from the free reactants over each saddle, with Eckart's tunnelling. That is in series with their meeting, as hard spheres 5 Å across, and with the products' parting, by detailed balance with such a meeting (or for a single product, with its falling apart at kT/h). They're forward rates, in the limit of high pressure, with any complex in a steady state. An error of 10 kJ/mol changes one eightfold at 300 °C. The shared entropies' error can be tenfold too, and isn't in the spread."}, "known_errors": ["Against measurements on small molecules, ωB97M-V missed three of our five marks. Its reaction enthalpies are off by 7 kJ/mol on average (8%) in 27 cases with no transition metal, which passed, and by 20 (24%) in 14 with one, which missed. Its 16 rates of abstraction are off threefold on average, which passed. Its 12 other rates are off twentyfold, and their changes between like cases by 106%, which missed. The worst are its only two of transition metals: Ti(NMe2)4 with NH3 is ten million times too slow, for no known reason, and Fe(CO)4 with H2, which changes spin, 20,000 times too fast. Its 20 activation energies are off by 7 kJ/mol (42%), which missed. In that order CCSD(T), which lacks that Ti case, is off by 6%, 16%, elevenfold, eightfold and 21%. Four more cases have no calculated rate. Nearly all the rates are of silanes and germanes, and none is of Mo, W, Ru, Rh or Ir, nor of an exchange between centres, a silylation, an addition to an oxo or a transfer of O.", "In 47 random cases with a rate, most of them small, a separate search from other random starts gave one over ten times higher in 1 (2%), by 300,000 times, and over ten times lower in 2.", "DFT refines only the potential's lowest saddle for a stage, unless that fails. "], "molecules": {"W((CH3)3CN)2(N(CH3)2)2": {"spin": "singlet", "charges_e": ["W +0.65"], "dipole_D": 0.29, "symmetry_number": 2}, "N2H4": {"spin": "singlet", "reacting_bonds": ["H–N 1.02 Å, order 0.99"], "dipole_D": 2.04, "symmetry_number": 2}, "W((CH3)3CNH)((CH3)3CN)(N(CH3)2)2(NH2NH)": {"spin": "singlet", "reacting_bonds": ["W–N 2.03 Å, order 1.03; summed over that group's 2 donor atoms, 1.06", "H–N 1.01 Å, order 0.93"], "charges_e": ["W +0.68"], "dipole_D": 1.09, "symmetry_number": 1}}, "the_parted_bond_in_the_product": "H–N 4.07 Å, order 0.00", "reaction_enthalpy_at_298_K_kJ_mol": {"ωB97M-V": -11.4, "PW6B95-D3(BJ)": -9.3, "PBE0-D3(BJ)": -8.8, "r²SCAN-D4": -18.4, "range": "9.6 kJ/mol, 80% of their mean size", "signs": "agree"}, "of_which_zero_point_kJ_mol": 8.2, "reaction_entropy_at_298_K_J_mol_K": -197.0, "ωB97M-V_reaction_free_energy_at_1_bar_kJ_mol": {"100 °C": 61.6, "200 °C": 80.2, "300 °C": 98.4, "400 °C": 116.2}, "paths": [{"whole_spin": "singlet", "tries": 200, "path": "The lowest found. A lower one may exist.", "stages": [{"saddle_between": "the reactants' complex and the product, by descents on the potential, whose saddle is like this one", "imaginary_mode_cm-1": "1509i", "enthalpy_over_the_free_reactants_at_298_K_kJ_mol": {"ωB97M-V": 74.5, "PW6B95-D3(BJ)": 76.2, "PBE0-D3(BJ)": 71.1, "r²SCAN-D4": 63.4, "range": "12.8 kJ/mol, 18% of their mean size", "signs": "agree"}, "of_which_zero_point_kJ_mol": -1.6, "entropy_at_298_K_J_mol_K": -204.8, "parting": ["H–N 1.34 Å, order 0.41"], "forming": ["W–N 2.35 Å, order 0.47; summed over that group's 2 donor atoms, 0.52", "H–N 1.24 Å, order 0.48"], "charge_on_the_first_reactants_atoms_e": 0.11, "structure_Å": "W 0.00 0.00 0.00; C 1.29 -2.64 2.24; H 1.86 -1.70 2.27; H 1.50 -3.20 3.17; H 1.65 -3.23 1.38; C -0.21 -2.35 2.08; C -0.72 -1.53 3.28; H -0.18 -0.57 3.33; H -0.57 -2.07 4.23; H -1.79 -1.31 3.15; C -0.98 -3.67 2.00; H -0.65 -4.26 1.13; H -2.06 -3.48 1.88; H -0.84 -4.28 2.90; N -0.44 -1.61 0.86; C 2.12 1.18 3.20; H 2.08 0.14 3.52; H 2.93 1.69 3.75; H 1.17 1.67 3.47; C 2.37 1.28 1.69; C 3.67 0.55 1.32; H 3.86 0.63 0.23; H 3.61 -0.52 1.58; H 4.53 0.99 1.85; C 2.46 2.76 1.26; H 1.54 3.29 1.53; H 3.31 3.25 1.77; H 2.61 2.84 0.18; N 1.29 0.66 0.97; C 0.71 -1.44 -2.57; H 1.67 -1.99 -2.67; H -0.03 -2.13 -2.15; H 0.39 -1.15 -3.59; N 0.89 -0.28 -1.72; C 2.00 0.55 -2.16; H 2.08 1.46 -1.56; H 1.85 0.86 -3.22; H 2.96 0.00 -2.10; C -1.97 2.05 -1.07; H -1.99 1.28 -1.86; H -1.49 2.96 -1.49; H -3.01 2.31 -0.81; N -1.23 1.57 0.09; C -1.23 2.55 1.16; H -2.26 2.79 1.47; H -0.69 2.17 2.03; H -0.75 3.50 0.84; N -1.86 -1.03 -1.00; H -1.94 -1.20 -1.99; H -1.26 -1.78 -0.05; N -3.17 -0.69 -0.52; H -3.07 0.13 0.07; H -3.48 -1.43 0.10"}], "lowest_complexes_found": [{"what": "the reactants' complex", "enthalpy_over_the_free_reactants_at_298_K_kJ_mol": {"ωB97M-V": -25.0, "PW6B95-D3(BJ)": -26.9, "PBE0-D3(BJ)": -23.6, "r²SCAN-D4": -25.3, "range": "3.3 kJ/mol, 13% of their mean size", "signs": "agree"}, "entropy_at_298_K_J_mol_K": -157.4, "parting": ["H–N 1.02 Å, order 0.95"], "forming": ["W–N 3.85 Å, order 0.04", "H–N 2.56 Å, order 0.00"], "charge_on_the_first_reactants_atoms_e": 0.05}]}], "rates": {"°C": [100, 200, 300, 400], "log10_rate_constant_cm3_per_molecule_and_s": {"ωB97M-V": [-26.7, -24.5, -23.0, -21.8], "PW6B95-D3(BJ)": [-26.9, -24.7, -23.1, -21.9], "PBE0-D3(BJ)": [-26.2, -24.1, -22.7, -21.5], "r²SCAN-D4": [-25.1, -23.3, -21.9, -21.0], "range": [1.8, 1.4, 1.2, 0.9]}, "ωB97M-V_log10_chance_per_collision": [-17.3, -15.2, -13.7, -12.6], "ωB97M-V_limited_at_300_°C_by": "a saddle", "ωB97M-V_tunnelling_factor_at_the_highest_saddle": [6.1, 2.8, 2.0, 1.6]}, "doubts": ["A single product has to lose its energy in collisions, so at a reactor's low pressure the rate can be far lower, or the product may fall apart in another way."], "run_times": ["search over shapes, conformers and spins, with the learned potential OrbMol-v2, 2 runs (47 to 53 atoms): 465 to 661 s each on 16 vCPUs (AMD EPYC).", "ωB97X-D3(BJ) relaxations and vibrations, and single points in four functionals, in PySCF, 2 runs (47 to 53 atoms): 10,201 to 21,147 s each on 32 vCPUs (AMD EPYC).", "search over shapes, conformers and spins, with the learned potential OrbMol-v2 (6 atoms): 16 s on 4 vCPUs (AMD EPYC).", "ωB97X-D3(BJ) relaxations and vibrations, and single points in four functionals, in PySCF (6 atoms): 35 s on 4 vCPUs (AMD EPYC).", "search for a reaction's path, with the learned potential OrbMol-v2 (53 atoms): 6,537 s on 16 vCPUs (AMD EPYC).", "ωB97X-D3(BJ) saddle search and vibrations, and single points in four functionals, in PySCF (53 atoms): 27,650 s on 32 vCPUs (Intel Xeon).", "ωB97X-D3(BJ) relaxation of a complex, its vibrations, and single points in four functionals, in PySCF (53 atoms): 15,915 s on 32 vCPUs (AMD EPYC).", "search for a reaction's path, with the learned potential OrbMol-v2 (53 atoms): 3,147 s on 32 vCPUs (AMD EPYC)."]}